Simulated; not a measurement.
{"property": "segregation of a dopant, solute or vacancy to a planar fault", "host": "TaSi2", "host_structure": "C40", "fault": "stacking fault on (0 0 0 1), with a shift of 1/6[2 -1 -1 0]", "guest": "N on a site of Si", "series": ["Guests on sites of Si at the stacking fault on (0 0 0 1), with a shift of 1/6[2 -1 -1 0] in C40 TaSi2"], "definition": "A segregation energy is that of the cell with the guest at a site, less that with it at the reference, 12.1 Å from the fault's middle. A negative one means that the fault binds the guest.", "method": "r²SCAN, with plane waves and PAW, in a fixed periodic cell of 144 sites, in which the faults lie 26 Å apart and the guest 9.6 Å from its images. The learned potential PET-MAD, which knows no charge, relaxed 15 starts, with the guest or its neighbours pushed off each site. r²SCAN relaxed every atom, from each ideal site and from a form off it, keeping each start's symmetry. The plane waves faded out smoothly about a cutoff of 510 eV, with Gaussian smearing of 0.2 eV, and energies are taken to zero width. It was relaxed on 3×3×1 k-points, and its energy is on 8×8×2. The DFT code's search for lower electronic states ran on each final structure, on the coarser mesh, and included magnetic ones. PBEsol and RPBE repeated the main sites as single points on r²SCAN's structures, at 480 and 480 eV. The structures were scaled by 0.998 for PBEsol and 1.011 for RPBE, which brings the pure host to that functional's own volume. There is no spin–orbit coupling, and no vibration or temperature. Neighbours are listed out to 3.11 Å, or to 1.22 times the nearest one's distance if that is more.", "known_errors": "These segregation energies haven't been checked against measurements. Wider or longer cells, or denser k-meshes, moved the energies of ten substitutional solutes in nonmagnetic elemental metals by 0.005 eV (5%) on average, and at most by 0.02. Larger cells weren't tried in compounds. A search with three times the starts and no symmetry changed one of 13 cases drawn at random, none of them an interstitial, by over 0.01 eV. That was Ni in TiN, by 0.06, which can leave its site in several directions. A metal's expansion is an estimate, corrected by the finer mesh's stress and a guessed stiffness, and can differ by 0.05 Å from its relaxed structure's.", "doubts": ["Some of these results are doubtful; see the notes after them."], "segregation_energy_on_the_site_nearest_the_fault's_middle_eV": {"r2SCAN": -0.063, "PBEsol": -0.076, "RPBE": -0.002}, "agreement": "A method is within 0.01 of zero, so the sign is unsure. They span 0.074, or 157% of their mean size.", "lowest_site_near_the_fault": {"height_ang": 1.13, "segregation_energy_eV": {"r2SCAN": -0.802, "PBEsol": -0.761, "RPBE": -0.687}}, "sites": [{"height_ang": -1.11, "segregation_energy_eV": {"r2SCAN": -0.063, "PBEsol": -0.076, "RPBE": -0.002}, "r2SCAN": {"without_the_guest": {"neighbours_ang": "2 Si at 2.553, 1 Si at 2.600, 1 Ta at 2.623, 1 Ta at 2.635, 1 Ta at 2.698, 1 Ta at 2.718, 1 Si at 2.848, 1 Ta at 2.861, 1 Si at 2.885", "bader_charge_e": -0.46}, "neighbours_ang": "1 Si at 1.895, 1 Si at 1.936, 1 Ta at 2.305, 1 Ta at 2.372, 1 Ta at 2.675, 1 Si at 2.730, 1 Si at 3.074", "move_off_the_site_ang": 0.78, "bader_charge_e": -1.86, "segregation_on_the_coarser_mesh_eV": -0.005}}, {"height_ang": 1.13, "segregation_energy_eV": {"r2SCAN": -0.802, "PBEsol": -0.761, "RPBE": -0.687}, "r2SCAN": {"without_the_guest": {"neighbours_ang": "2 Si at 2.601, 1 Ta at 2.662, 1 Ta at 2.677, 1 Si at 2.707, 2 Ta at 2.745, 2 Si at 2.784, 1 Ta at 2.783", "bader_charge_e": -0.48}, "neighbours_ang": "1 Si at 1.769, 1 Ta at 2.185, 1 Ta at 2.193, 1 Ta at 2.279, 1 Ta at 2.440", "move_off_the_site_ang": 1.29, "bader_charge_e": -1.97, "segregation_on_the_coarser_mesh_eV": -0.722}}, {"height_ang": -3.31, "segregation_energy_eV": {"r2SCAN": 0.075}, "r2SCAN": {"without_the_guest": {"neighbours_ang": "1 Si at 2.538, 1 Si at 2.553, 1 Si at 2.574, 1 Ta at 2.582, 1 Ta at 2.606, 2 Ta at 2.713, 1 Ta at 2.849, 1 Si at 2.850, 1 Si at 2.858", "bader_charge_e": -0.48}, "neighbours_ang": "1 Si at 1.877, 1 Si at 1.953, 1 Ta at 2.288, 1 Ta at 2.330, 1 Si at 2.747, 1 Ta at 2.757, 1 Si at 3.037, 1 Si at 3.098", "move_off_the_site_ang": 0.83, "bader_charge_e": -1.86, "segregation_on_the_coarser_mesh_eV": 0.116}}, {"height_ang": -12.06, "segregation_energy_eV": {"r2SCAN": 0.457}, "r2SCAN": {"without_the_guest": {"neighbours_ang": "2 Si at 2.549, 2 Ta at 2.604, 1 Si at 2.622, 2 Ta at 2.724, 1 Ta at 2.825, 2 Si at 2.828", "bader_charge_e": -0.47}, "neighbours_ang": "1 Si at 1.867, 1 Si at 2.058, 1 Ta at 2.324, 1 Ta at 2.337, 1 Si at 2.710, 1 Ta at 2.807, 1 Si at 2.960", "move_off_the_site_ang": 0.8, "bader_charge_e": -1.8, "segregation_on_the_coarser_mesh_eV": 0.546}}, {"height_ang": 12.11, "role": "the reference", "stands_at_eV": 0.0, "r2SCAN": {"without_the_guest": {"neighbours_ang": "2 Si at 2.550, 2 Ta at 2.604, 1 Si at 2.623, 2 Ta at 2.724, 1 Ta at 2.825, 2 Si at 2.827", "bader_charge_e": -0.47}, "neighbours_ang": "1 Si at 1.772, 1 Ta at 1.998, 1 Ta at 2.222, 1 Ta at 2.296, 1 Si at 2.821, 1 Si at 2.966", "move_off_the_site_ang": 1.26, "bader_charge_e": -1.83}}], "change_in_the_fault's_energy_for_each_percent_of_those_sites_mJ_per_m2": {"about": "It's an estimate for dilute guests spread at random, with no segregation. One part sums the energies on the 3 atomic planes of Si nearest the fault, and is uncertain by about 22.2, from the reference alone. The other is from the fault's own stress, as each per cent changes the lattice by +0.034%, taken as alike along all axes.", "r2SCAN": -11.0, "its_parts": {"from_the_sites": -12.8, "from_the_lattice": 1.8}}, "relaxation_volume_at_the_reference_from_the_cell's_pressure_r2SCAN_ang3": 2.2, "clean_fault_r2SCAN": {"energy_mJ_per_m2": 368, "expansion_along_the_normal_ang": 0.12, "volume_for_each_site_ang3": 14.46}, "perfect_crystal_r2SCAN": {"space_group": "P6_222 (180)", "unstrained_cell_to_which_the_indices_refer": {"a_ang": 4.776, "b_ang": 4.776, "c_ang": 6.558, "alpha": 90.0, "beta": 90.0, "gamma": 120.0}, "bulk_modulus_at_fixed_shape_and_sites_GPa": 196}, "structures_r2SCAN": {"about": "The atoms are those nearest the guest, in Å from it, with z along the fault's normal.", "cell_ang": [[9.552, 0.0, 0.0], [-4.776, 8.273, 0.0], [-1.194, 2.068, 26.35]], "at_a_height_of_-1.11_ang": ["N 0.000 0.000 0.000", "Si -0.996 -0.058 -1.612", "Si 0.153 -1.859 0.516", "Ta 1.309 1.165 -1.497", "Ta -2.200 -0.694 0.552", "Ta 2.523 -0.729 0.509", "Si 1.395 -1.652 -1.667", "Si -2.164 2.095 0.613", "Si 1.337 0.001 2.842", "Si -1.005 2.534 -1.580", "Si -1.049 -1.453 2.780", "Si 2.503 2.100 0.616", "Ta -1.073 1.309 2.867", "Ta -1.021 -2.884 -1.613", "Ta 0.149 3.461 0.550", "Ta 0.175 -0.808 -3.797", "Ta -3.400 1.274 -1.593", "Si 1.290 2.625 2.785", "Si -3.395 -1.568 -1.595", "Si 3.762 -0.013 -1.612", "Ta 1.324 -2.788 2.756", "Si 0.133 1.920 -3.769", "Si -2.217 -3.627 0.582", "Si -2.164 0.606 -3.808", "Si -3.449 -0.036 2.823", "Si 2.510 -3.641 0.584", "Si 2.596 0.611 -3.773", "Si 1.355 -4.181 -1.607", "Si -4.634 0.527 0.596"], "at_the_reference": ["N 0.000 0.000 0.000", "Si 0.160 -1.719 -0.399", "Ta 0.026 -0.149 1.992", "Ta -2.198 -0.175 -0.272", "Ta 2.275 -0.147 -0.275", "Si -1.135 0.583 -2.517", "Si 1.249 -0.919 -2.528", "Si -0.013 2.552 1.898", "Si -2.293 1.254 1.932", "Ta 1.243 1.894 -2.498", "Si 2.465 1.255 1.938", "Si -2.235 2.536 -0.240", "Si 2.379 -1.563 1.940", "Si -2.394 -1.567 1.938", "Si 2.351 2.536 -0.242", "Si 0.092 -2.886 1.942", "Ta -1.155 -2.269 -2.497", "Si 2.391 -2.889 -0.253", "Si -2.382 -2.897 -0.259", "Ta 0.052 4.007 -0.246", "Si -1.124 3.146 -2.388", "Si -1.162 0.592 4.159", "Si -3.524 -0.926 -2.428", "Si 3.619 0.570 -2.431", "Si 1.237 -0.920 4.157", "Si 1.242 -3.587 -2.446", "Ta -3.543 1.879 -2.430", "Ta 0.037 -0.197 -4.691"]}, "notes_on_the_results": {"doubts": ["The two farthest sites differ by 0.457 eV, or 57% of the largest energy near the fault, so the reference is that uncertain.", "An atom moved by 1.3 Å, so a defect has left the site by which it's listed.", "The guest lies 1.26 Å off its site at the reference, and not every direction was tried at each site. "]}, "run_times": ["r²SCAN relaxation of the perfect crystal, in the DFT code (9 atoms): 55 s on 8 vCPUs (AMD EPYC).", "a search of a boundary's structures on the learned potential PET-MAD (36 atoms): 29 s on 16 vCPUs (AMD EPYC).", "r²SCAN relaxation of a fault, with single points of it and of the perfect crystal, in the DFT code (36 atoms): 494 s on 16 vCPUs (AMD EPYC).", "a search of a guest's sites and forms on the learned potential PET-MAD (144 atoms): 97 s on 16 vCPUs (AMD EPYC).", "r²SCAN runs of the wide cell without a guest, in the DFT code (144 atoms): 405 s on 32 vCPUs (AMD EPYC 9755).", "r²SCAN runs of the wide cell without a guest, in the DFT code (144 atoms): 1,024 s on 16 vCPUs (Intel Xeon).", "r²SCAN relaxation and single point of a guest at one site, in the DFT code, 10 runs (144 atoms): 69 to 77 s each on one H100.", "PBEsol search for the perfect crystal's volume, in the DFT code (9 atoms): 19 s on 8 vCPUs (AMD EPYC).", "PBEsol single points on r²SCAN's structures, in the DFT code, 3 runs (144 atoms): 36 to 48 s each on one H100.", "RPBE search for the perfect crystal's volume, in the DFT code (9 atoms): 19 s on 8 vCPUs (AMD EPYC).", "RPBE single points on r²SCAN's structures, in the DFT code, 3 runs (144 atoms): 36 to 44 s each on one H100."]}